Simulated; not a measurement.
{"formula": "Fr2Te5", "space_group": "C2/m", "property": "band gap", "method": {"name": "HSE06, without phonons or spin–orbit coupling, but for the values that name the coupling", "program": "dft", "known_error": "In our tests on 150 semiconductors to which it gave 1 to 4 eV, HSE06 missed the measured gap by 0.3 eV on average, and was up to about 1 eV too narrow in ionic ones."}, "notes": ["The change that spin–orbit coupling makes to the gap is from HSE06 made self-consistent with it.", "In our tests on 16 gaps under 4 eV, HSE06 with the coupling was 0.2 eV narrower than measured on average, and it can be 1 eV narrower in an ionic crystal.", "Coordinates of k are in the reciprocal axes of the conventional cell.", "The remaining notes are on the crystal's structure and ground state.", "Nearly all the compounds of Fr from which the hull is built are copies of like elements' compounds, so a missing competing phase is likelier than usual."], "values": {"band_gap_eV": 1.14, "gap_type": "indirect", "valence_top_at": "Γ", "conduction_bottom_at": "zone-boundary point k = (1, 0, −0.5)", "least_direct_gap_eV": 1.27, "least_direct_gap_at": "zone-boundary point k = (1, 0, −0.5)", "band_gap_with_spin_orbit_eV": 1.02, "least_direct_gap_with_spin_orbit_eV": 1.17}, "structure": {"cell": {"a": 12.401, "b": 9.539, "c": 5.803, "beta": 118.25}, "sites": [["Fr", "4i", 0.3226, 0, 0.6395], ["Te", "2a", 0, 0, 0], ["Te", "8j", 0.0898, 0.2268, 0.7602]], "relaxed_in": "r²SCAN+rVV10", "starting_structure": "a guess, made by putting other elements into another crystal's structure, with its cell estimated from like compounds, by learned potentials and a fit to DFT's volumes"}, "ground_state": {"method": "r²SCAN+rVV10", "program": "dft", "energy_above_hull_meV_per_atom": 0, "band_gap_eV": 0.77, "band_gap_with_spin_orbit_eV": 0.69, "magnetic_order": "none"}, "run_times": {"this_property": ["HSE06 single point with band energies (7 atoms, 45 k-points, bands at 10 k-points): 29 s on 32 vCPUs (Intel Xeon).", "HSE06 single point (7 atoms, 18 k-points): 10 s on 16 vCPUs (AMD EPYC).", "HSE06+SOC single point (7 atoms, 18 k-points): 6.1 min on 32 vCPUs (Intel Xeon).", "Together these used 3.5 vCPU-hours."]}}